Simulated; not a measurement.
{"formula": "CrSbTe", "space_group": "P2_13", "property": "magnetic ground state among collinear orders", "method": {"name": "r²SCAN", "program": "dft", "known_error": "On insulators without a U in our tests, it told rightly whether a magnet has a net moment or is an antiferromagnet in 124 of 135, missed measured ordered moments by 0.4 μB on average, and gave an order to 9 of 22 that really have none. Its competing phases and elements may have used one too. Put on one zero, their energies agreed within 0.13 meV per atom in nine of ten, but about one magnetic run in fifty ended in another state."}, "notes": ["The moments are spins alone, and a site's is that within a sphere whose radius is about 0.4 of its atom's shortest bond.", "The values with spin–orbit coupling rest on a further run, with no atom moved and the spins started along c. All the others leave it out."], "caution": "Some of these results are doubtful; see the notes after them.", "structure": {"cell": {"a": 6.674}, "sites": [["Cr", "4a", 0.2494, 0.2494, 0.2494], ["Sb", "4a", 0.6262, 0.6262, 0.6262], ["Te", "4a", 0.8705, 0.8705, 0.8705]], "relaxed_in": "r²SCAN", "starting_structure": "a guess, made by putting other elements into a known structure and scaling its cell"}, "values": {"magnetic_order": "ferromagnetic", "kind_of_order_is_decided_in_this_method": true, "net_moment_μB_per_formula_unit": 3.0, "magnetisation_T": 0.47, "site_moments_μB": {"Cr": 3.16, "Sb": -0.18, "Te": -0.1}, "with_spin_orbit": {"sizes_of_spin_moments_μB": {"Cr": 3.17, "Sb": 0.18}, "net_spin_moment_μB_per_formula_unit": 3.01}, "without_it_on_the_same_k_points": {"sizes_of_spin_moments_μB": {"Cr": 3.16, "Sb": 0.18}, "net_spin_moment_μB_per_formula_unit": 3.0}, "list_of_orders": [{"order": "parallel spins", "energy_meV_per_magnetic_atom": 0}, {"order": "spins opposed in 1/4 of the Cr–Cr pairs at 4.72 Å and half at 6.67 Å", "energy_meV_per_magnetic_atom": 25}, {"order": "spins opposed in 1/3 of the Cr–Cr pairs at 4.72 Å and 1/3 at 6.67 Å", "energy_meV_per_magnetic_atom": 32}, {"order": "spins opposed in half of the Cr–Cr pairs at 4.72 Å and all at 6.67 Å", "energy_meV_per_magnetic_atom": 44}]}, "ground_state": {"method": "r²SCAN", "program": "dft", "energy_above_hull_meV_per_atom": 39}, "notes_on_the_results": {"notes": ["By their coarse meshes of k-points, the list's energies can be several meV off.", "This is the lowest state found from eight collinear starts. The list's distances and energies, per Cr, are from rougher runs with fewer k-points, on the structure relaxed from parallel spins. With the two compared states relaxed and with the full k-points, the best other state lies 23 meV per Cr higher. The best other state turns over less often than the simplest orders do, as with two layers up and two down. Against parallel spins, one of the simplest lies at +67 meV per Cr with the full k-points, and any that had only a rougher run may lie lower. The list leaves out further states, from +48 up.", "Without a U, the gap in r²SCAN of a compound with moments on an open d shell can be several times too narrow."]}}